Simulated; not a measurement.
{"subject": "Diffusion of Ti along the coincidence interface of Ru(0001) with two sheets of graphene", "series": ["Solutes and the host's own atoms diffusing along the coincidence interface of Ru(0001) with two sheets of graphene, in which the moving element changes", "Diffusion of Ti along interfaces of Ru (hcp), in which the liner or cap changes"], "method": "Plane-wave PAW r²SCAN+rVV10, at a cutoff of 450 eV, with no spin–orbit coupling, zero-point energy, tunnelling or entropy. The periodic cell has 155 sites and one defect, 9.7 Å from its images. Its size is fixed, as are the atoms at its second interface, 15.4 Å away through the Ru and 6.3 Å on the other side. The sheets were kept from sliding as a whole. The perfect crystal's cell has 96 sites, and meshes that are about as dense. A learned potential proposed the defect's forms and the hops between them, some of several atoms at once, from 4.5 Å into the Ru, where heights are negative, to 1.0 Å beyond the interface. The guest wasn't tried on the sites of the C or inside that, where it may lie lower. An optimiser of ours then relaxed on r²SCAN+rVV10's forces the forms that might be lowest, and the forms and saddles of the lowest routes, aiming at 0.03 eV/Å, on 6 k-points and with a Gaussian smearing of 0.25 eV. Those runs had no spin. Hops in which atoms pass from site to site in a ring round the cell were left out. Each relaxed hop was traced from end to end, in steps that move no atom by more than about 1 Å, so a short one may have no points but its ends and its top. No frequencies were calculated. Each energy is a single point on 31 k-points, with a search for lower electronic states, extrapolated from a smearing of 0.15 eV. There the program solves a few k-points and interpolates to the rest, and the search's trials take a coarser mesh. The other methods are such single points on r²SCAN+rVV10's deciding structures, on 31 k-points, scaled to their own volume of Ru: rev-vdW-DF2 (390 eV, lengths × 1.0054) and RPBE+D4 (390 eV, lengths × 1.0022). Lengths, charges and moments are r²SCAN+rVV10's. A route is a chain of hops that carries Ti on without end, at least partly along the named direction, and its migration barrier is its highest point over that defect's lowest form. A guest and its vacancy or extra atom travel together, within about half the cell's width, so routes on which they part are left out. Each activation energy counts from the lowest state in its own cell, so where the interface binds the mover it can have a higher one than the crystal and still carry more. An activation energy adds the cost of forming that defect from the lowest state of Ti in the same cell, with the host's atoms taken from or given to the perfect crystal.", "known_errors": "In random cases without a gap, a second search, twice as hard and on another potential, changed the easiest direction's value by 0.03 eV on average (2% of the mean value), and by over 0.1 eV in 4 of 32, and the other direction's by 0.02 eV on average (1% of the mean value), and by over 0.1 eV in 3 of 32. In tests, mostly of metals' grain boundaries, a new search in a cell of about twice the area changed the easiest direction's value by 0.15 eV on average (8% of the mean value), and by over 0.1 eV in 7 of 12, and the other direction's by 0.13 eV on average (6% of the mean value), and by over 0.1 eV in 3 of 11. One ordered boundary or interface at 0 K isn't a real one, which is more disordered and has many routes.", "lab_check": "This sort missed its lab check, of activation energies along wires' interfaces. Differences between liners or caps were off by 0.39 eV, or 128% of their measured size. Real liners and caps are often amorphous, and ours are crystals.", "clean_interface": {"method": "r²SCAN+rVV10", "surface_cells_of_wire_and_partner": [13, 16], "angle_between_their_shortest_lattice_vectors_deg": 13.9, "wire_strain_percent": 0, "partner_principal_strains_percent": [-1.0, -1.0], "wire_thickness_A": 15.4, "partner_thickness_A": 6.3, "wire_atoms_in_a_full_layer": 13, "wire_atoms_added_at_the_interface": 0, "wires_outer_layers": [{"atoms": 13, "spacing_from_the_partners_first_layer_A": 2.46}], "pairs_across_the_interface": {"Ru-C": {"shortest_A": 2.22, "within_2.66_A": {"pairs_per_nm2": 19.5, "mean_A": 2.38}}}, "work_of_separation_J_m2": 0.72, "work_of_parting_one_layer_within_the_wire_J_m2": 6.76, "found_by": "learned potentials' searches over translations and the number of the wire's atoms, with the lowest forms relaxed in r²SCAN+rVV10. The orientation and termination were chosen, and the interface was kept sharp."}, "doubts": ["Some of these results are doubtful; see the notes after them."], "in_the_perfect_crystal": [{"defect": "Ti on a site", "searched": {"PET-MAD": {"starts": 5, "forms": 1}, "r²SCAN+rVV10": {"forms": 1}}, "forms": [{"form": "A", "Ti": {"neighbours_A": {"Ru": [2.65, 2.65, 2.65, 2.65, 2.65, 2.65, 2.72, 2.72, 2.72, 2.72, 2.72, 2.72]}, "next_atom_beyond_those_A": 3.76, "Voronoi_volume_A3": 13.7, "from_the_nearest_Ru_site_A": 0.0, "Bader_charge_e": 1.45}, "over_the_lowest_form_eV": {"r²SCAN+rVV10": 0.0}}], "lowest_form_over_the_lowest_state_of_Ti_here_eV": {"r²SCAN+rVV10": 0.0, "rev-vdW-DF2": 0.0, "RPBE+D4": 0.0}}, {"defect": "Ti in place of Ru, with one Ru vacancy", "searched": {"PET-MAD": {"starts": 40, "forms": 14, "paths": 49}, "r²SCAN+rVV10": {"forms": 11, "paths": 2, "further_tops_looked_at": 6}}, "forms": [{"form": "A", "Ti": {"neighbours_A": {"Ru": [2.64, 2.65, 2.66, 2.66, 2.67, 2.68, 2.69, 2.71, 2.71, 2.73, 2.73, 2.74]}, "next_atom_beyond_those_A": 3.74, "Voronoi_volume_A3": 13.7, "from_the_nearest_Ru_site_A": 0.04, "Bader_charge_e": 1.46}, "emptiest_Ru_site_before_it_was_emptied": {"neighbours_A": {"Ru": [2.63, 2.63, 2.63, 2.63, 2.63, 2.63, 2.7, 2.7, 2.7, 2.7, 2.7, 2.7]}, "next_atom_beyond_those_A": 3.77, "Voronoi_volume_A3": 13.4}, "nearest_atom_to_that_site_now_A": 2.57, "Ti_to_that_A": 5.0, "over_the_lowest_form_eV": {"r²SCAN+rVV10": 0.0}}, {"form": "B", "Ti": {"neighbours_A": {"Ru": [2.6, 2.6, 2.64, 2.64, 2.71, 2.72, 2.72, 2.74, 2.74, 2.77, 2.78]}, "next_atom_beyond_those_A": 3.66, "Voronoi_volume_A3": 15.1, "from_the_nearest_Ru_site_A": 0.13, "Bader_charge_e": 1.45}, "emptiest_Ru_site_before_it_was_emptied": {"neighbours_A": {"Ru": [2.63, 2.63, 2.63, 2.63, 2.63, 2.63, 2.7, 2.7, 2.7, 2.7, 2.7, 2.7]}, "next_atom_beyond_those_A": 3.77, "Voronoi_volume_A3": 13.4}, "nearest_atom_to_that_site_now_A": 2.5, "Ti_to_that_A": 2.5, "over_the_lowest_form_eV": {"r²SCAN+rVV10": 0.0}}, {"form": "C", "Ti": {"neighbours_A": {"Ru": [2.61, 2.61, 2.64, 2.66, 2.66, 2.7, 2.7, 2.7, 2.75, 2.79, 2.86]}, "next_atom_beyond_those_A": 3.64, "Voronoi_volume_A3": 15.0, "from_the_nearest_Ru_site_A": 0.13, "Bader_charge_e": 1.44}, "emptiest_Ru_site_before_it_was_emptied": {"neighbours_A": {"Ru": [2.63, 2.63, 2.63, 2.63, 2.63, 2.63, 2.7, 2.7, 2.7, 2.7, 2.7, 2.7]}, "next_atom_beyond_those_A": 3.77, "Voronoi_volume_A3": 13.4}, "nearest_atom_to_that_site_now_A": 2.57, "Ti_to_that_A": 2.57, "over_the_lowest_form_eV": {"r²SCAN+rVV10": 0.07}}], "lowest_form_over_the_lowest_state_of_Ti_here_eV": {"r²SCAN+rVV10": 2.94, "rev-vdW-DF2": 2.82, "RPBE+D4": 3.2}, "main_hops": [{"hop": 1, "between_forms": ["B", "B"], "atoms_that_move_A": [["Ti", 2.37]], "Ti_at_the_top": {"neighbours_A": {"Ru": [2.43, 2.43, 2.43, 2.43]}, "next_atom_beyond_those_A": 2.98, "Voronoi_volume_A3": 17.1, "Bader_charge_e": 1.43}, "top_over_its_two_ends_eV": {"r²SCAN+rVV10": [0.72, 0.72]}, "top_over_the_lowest_form_eV": {"r²SCAN+rVV10": 0.72}}, {"hop": 2, "between_forms": ["B", "C"], "atoms_that_move_A": [["Ru", 2.64]], "Ru_at_the_top": {"neighbours_A": {"Ti": [2.38], "Ru": [2.43, 2.47, 2.49]}, "next_atom_beyond_those_A": 2.91, "Voronoi_volume_A3": 17.1, "Bader_charge_e": -0.14}, "top_over_its_two_ends_eV": {"r²SCAN+rVV10": [2.35, 2.27]}, "top_over_the_lowest_form_eV": {"r²SCAN+rVV10": 2.35}}], "lowest_route_in_any_direction": {"hops_in_a_repeat": 6, "repeat_A": 4.25, "highest_hop": 2, "migration_barrier_eV": {"r²SCAN+rVV10": 2.35, "rev-vdW-DF2": 2.22, "RPBE+D4": 2.24}}}, {"defect": "Ti as an interstitial, or on a site beside an interstitial Ru atom", "not_calculated": "The learned potential put this defect's forms, and any routes that it found, over 1 eV above another's."}], "at_the_interface": [{"defect": "Ti on a site", "searched": {"PET-MAD": {"starts": 26, "forms": 10}, "r²SCAN+rVV10": {"forms": 5}}, "forms": [{"form": "A", "Ti": {"height_A": -0.66, "neighbours_A": {"C": [2.38, 2.43, 2.53, 2.56, 2.73, 2.74], "Ru": [2.67, 2.72, 2.74, 2.78, 2.84, 2.85, 2.96, 3.01]}, "next_atom_beyond_those_A": 3.05, "Voronoi_volume_A3": 14.2, "from_the_nearest_Ru_site_A": 0.61, "Bader_charge_e": 1.43}, "over_the_lowest_form_eV": {"r²SCAN+rVV10": 0.0}}, {"form": "B", "Ti": {"height_A": -1.07, "neighbours_A": {"C": [2.41, 2.45, 2.76, 2.88, 3.03], "Ru": [2.68, 2.69, 2.69, 2.69, 2.7, 2.71, 2.71, 2.73, 2.76]}, "next_atom_beyond_those_A": 3.06, "Voronoi_volume_A3": 13.6, "from_the_nearest_Ru_site_A": 0.11, "Bader_charge_e": 1.43}, "over_the_lowest_form_eV": {"r²SCAN+rVV10": 0.12}}], "lowest_form_over_the_lowest_state_of_Ti_here_eV": {"r²SCAN+rVV10": 0.0, "rev-vdW-DF2": 0.0, "RPBE+D4": 0.0}}, {"defect": "Ti in place of Ru, with one Ru vacancy", "searched": {"PET-MAD": {"starts": 240, "forms": 209, "paths": 300}, "r²SCAN+rVV10": {"forms": 42, "paths": 16, "further_tops_looked_at": 32}}, "forms": [{"form": "A", "Ti": {"height_A": -0.66, "neighbours_A": {"C": [2.4, 2.45, 2.49, 2.51, 2.57, 2.61], "Ru": [2.65, 2.7, 2.7, 2.86, 2.87, 2.9, 2.91, 2.99]}, "next_atom_beyond_those_A": 3.11, "Voronoi_volume_A3": 14.0, "from_the_nearest_Ru_site_A": 0.64, "Bader_charge_e": 1.44}, "emptiest_Ru_site_before_it_was_emptied": {"height_A": -1.24, "neighbours_A": {"C": [2.28, 2.53, 2.84, 2.93], "Ru": [2.56, 2.58, 2.58, 2.68, 2.69, 2.7, 2.7, 2.7, 2.74]}, "next_atom_beyond_those_A": 3.08, "Voronoi_volume_A3": 13.1}, "nearest_atom_to_that_site_now_A": 2.42, "Ti_to_that_A": 4.93, "over_the_lowest_form_eV": {"r²SCAN+rVV10": 0.0}}, {"form": "B", "Ti": {"height_A": -0.75, "neighbours_A": {"C": [2.4, 2.46, 2.48, 2.59, 2.7, 2.74], "Ru": [2.68, 2.72, 2.74, 2.82, 2.85, 2.88, 2.95, 2.96]}, "next_atom_beyond_those_A": 3.14, "Voronoi_volume_A3": 15.2, "from_the_nearest_Ru_site_A": 0.53, "Bader_charge_e": 1.42}, "emptiest_Ru_site_before_it_was_emptied": {"height_A": -1.26, "neighbours_A": {"Ru": [2.54, 2.54, 2.56, 2.67, 2.67, 2.7, 2.7, 2.7, 2.7], "C": [2.87, 2.95, 3.12]}, "next_atom_beyond_those_A": 3.19, "Voronoi_volume_A3": 14.4}, "nearest_atom_to_that_site_now_A": 2.48, "Ti_to_that_A": 2.72, "over_the_lowest_form_eV": {"r²SCAN+rVV10": 0.04}}, {"form": "C", "Ti": {"height_A": -0.77, "neighbours_A": {"C": [2.42, 2.45, 2.55, 2.59, 2.7, 2.77], "Ru": [2.69, 2.73, 2.78, 2.78, 2.87, 2.88, 2.92, 2.93]}, "next_atom_beyond_those_A": 3.15, "Voronoi_volume_A3": 15.2, "from_the_nearest_Ru_site_A": 0.51, "Bader_charge_e": 1.42}, "emptiest_Ru_site_before_it_was_emptied": {"height_A": -1.26, "neighbours_A": {"Ru": [2.54, 2.54, 2.56, 2.67, 2.67, 2.7, 2.7, 2.7, 2.7], "C": [2.87, 2.95, 3.12]}, "next_atom_beyond_those_A": 3.19, "Voronoi_volume_A3": 14.4}, "nearest_atom_to_that_site_now_A": 2.48, "Ti_to_that_A": 2.62, "over_the_lowest_form_eV": {"r²SCAN+rVV10": 0.06}}, {"form": "D", "Ti": {"height_A": -1.07, "neighbours_A": {"C": [2.41, 2.61, 2.69, 3.0, 3.02], "Ru": [2.63, 2.64, 2.69, 2.7, 2.71, 2.77, 2.8, 2.81]}, "next_atom_beyond_those_A": 3.23, "Voronoi_volume_A3": 15.0, "from_the_nearest_Ru_site_A": 0.17, "Bader_charge_e": 1.41}, "emptiest_Ru_site_before_it_was_emptied": {"height_A": -1.18, "neighbours_A": {"C": [2.34, 2.4, 2.82, 2.95], "Ru": [2.6, 2.61, 2.62, 2.68, 2.69, 2.69, 2.7, 2.7, 2.74]}, "next_atom_beyond_those_A": 3.08, "Voronoi_volume_A3": 13.1}, "nearest_atom_to_that_site_now_A": 2.49, "Ti_to_that_A": 2.62, "over_the_lowest_form_eV": {"r²SCAN+rVV10": 0.19}}, {"form": "E", "Ti": {"height_A": -1.05, "neighbours_A": {"C": [2.39, 2.6, 2.69, 2.9, 3.01], "Ru": [2.63, 2.66, 2.67, 2.69, 2.71, 2.73, 2.76, 2.81, 2.81]}, "next_atom_beyond_those_A": 3.2, "Voronoi_volume_A3": 13.9, "from_the_nearest_Ru_site_A": 0.19, "Bader_charge_e": 1.44}, "emptiest_Ru_site_before_it_was_emptied": {"height_A": -1.26, "neighbours_A": {"Ru": [2.54, 2.54, 2.56, 2.67, 2.67, 2.7, 2.7, 2.7, 2.7], "C": [2.87, 2.95, 3.12]}, "next_atom_beyond_those_A": 3.19, "Voronoi_volume_A3": 14.4}, "nearest_atom_to_that_site_now_A": 2.49, "Ti_to_that_A": 4.74, "over_the_lowest_form_eV": {"r²SCAN+rVV10": 0.22}}, {"form": "F", "Ti": {"height_A": -1.05, "neighbours_A": {"C": [2.4, 2.58, 2.63, 2.92, 2.99], "Ru": [2.68, 2.68, 2.69, 2.7, 2.7, 2.72, 2.73, 2.75, 2.8]}, "next_atom_beyond_those_A": 3.14, "Voronoi_volume_A3": 13.8, "from_the_nearest_Ru_site_A": 0.18, "Bader_charge_e": 1.43}, "emptiest_Ru_site_before_it_was_emptied": {"height_A": -1.24, "neighbours_A": {"C": [2.28, 2.53, 2.84, 2.93], "Ru": [2.56, 2.58, 2.58, 2.68, 2.69, 2.7, 2.7, 2.7, 2.74]}, "next_atom_beyond_those_A": 3.08, "Voronoi_volume_A3": 13.1}, "nearest_atom_to_that_site_now_A": 2.45, "Ti_to_that_A": 4.69, "over_the_lowest_form_eV": {"r²SCAN+rVV10": 0.22}}, {"form": "G", "Ti": {"height_A": -1.08, "neighbours_A": {"C": [2.41, 2.49, 2.73, 2.94, 3.03], "Ru": [2.64, 2.65, 2.68, 2.7, 2.73, 2.76, 2.78, 2.79]}, "next_atom_beyond_those_A": 3.12, "Voronoi_volume_A3": 14.9, "from_the_nearest_Ru_site_A": 0.17, "Bader_charge_e": 1.42}, "emptiest_Ru_site_before_it_was_emptied": {"height_A": -1.22, "neighbours_A": {"C": [2.42, 2.67, 2.86, 3.04, 3.11], "Ru": [2.57, 2.57, 2.59, 2.69, 2.69, 2.7, 2.7, 2.7, 2.7]}, "next_atom_beyond_those_A": 3.38, "Voronoi_volume_A3": 13.5}, "nearest_atom_to_that_site_now_A": 2.53, "Ti_to_that_A": 2.57, "over_the_lowest_form_eV": {"r²SCAN+rVV10": 0.24}}], "lowest_form_over_the_lowest_state_of_Ti_here_eV": {"r²SCAN+rVV10": 1.1, "rev-vdW-DF2": 1.06, "RPBE+D4": 1.43}, "main_hops": [{"hop": 1, "between_forms": ["G", "D"], "atoms_that_move_A": [["Ti", 2.49]], "Ti_at_the_top": {"height_A": -1.06, "neighbours_A": {"Ru": [2.36, 2.44, 2.46], "C": [2.44, 2.45]}, "next_atom_beyond_those_A": 2.74, "Voronoi_volume_A3": 16.7, "Bader_charge_e": 1.42}, "top_over_its_two_ends_eV": {"r²SCAN+rVV10": [0.83, 0.87]}, "top_over_the_lowest_form_eV": {"r²SCAN+rVV10": 1.07}}, {"hop": 2, "between_forms": ["one that isn't listed", "G"], "atoms_that_move_A": [["Ru", 2.7]], "Ru_at_the_top": {"height_A": -1.12, "neighbours_A": {"Ru": [2.36, 2.43, 2.5, 2.83, 2.85], "C": [2.36, 2.67, 2.8, 2.86]}, "next_atom_beyond_those_A": 3.23, "Voronoi_volume_A3": 16.8, "Bader_charge_e": 0.15, "moment_muB": 0.88}, "top_over_the_lowest_form_eV": {"r²SCAN+rVV10": 2.06}}, {"hop": 3, "between_forms": ["E", "D"], "atoms_that_move_A": [["Ru", 2.64]], "Ru_at_the_top": {"height_A": -1.02, "neighbours_A": {"C": [2.25, 2.33, 2.61], "Ru": [2.35, 2.5, 2.56, 2.86]}, "next_atom_beyond_those_A": 2.89, "Voronoi_volume_A3": 16.2, "Bader_charge_e": 0.2, "moment_muB": 0.68}, "top_over_its_two_ends_eV": {"r²SCAN+rVV10": [1.9, 1.92]}, "top_over_the_lowest_form_eV": {"r²SCAN+rVV10": 2.12}}, {"hop": 4, "between_forms": ["F", "one that isn't listed"], "atoms_that_move_A": [["Ru", 2.62]], "Ru_at_the_top": {"height_A": -1.11, "neighbours_A": {"C": [2.27, 2.29, 2.79], "Ru": [2.37, 2.46, 2.54, 2.79, 2.84]}, "next_atom_beyond_those_A": 2.88, "Voronoi_volume_A3": 15.9, "Bader_charge_e": 0.18, "moment_muB": 0.58}, "top_over_the_lowest_form_eV": {"r²SCAN+rVV10": 2.12}}, {"hop": 5, "between_forms": ["F", "E"], "atoms_that_move_A": [["Ru", 2.66]], "Ru_at_the_top": {"height_A": -1.06, "neighbours_A": {"C": [2.27, 2.33, 2.68], "Ru": [2.4, 2.44, 2.53]}, "next_atom_beyond_those_A": 2.88, "Voronoi_volume_A3": 16.3, "Bader_charge_e": 0.21, "moment_muB": 0.51}, "top_over_its_two_ends_eV": {"r²SCAN+rVV10": [1.93, 1.94]}, "top_over_the_lowest_form_eV": {"r²SCAN+rVV10": 2.15}}], "lowest_route_along_[2-1-10]": {"hops_in_a_repeat": 17, "repeat_A": {"[2-1-10]": 6.74, "[01-10]": 7.01}, "highest_hop": 5, "migration_barrier_eV": {"r²SCAN+rVV10": 2.15, "rev-vdW-DF2": 2.05, "RPBE+D4": 1.78}}, "lowest_route_along_[01-10]": {"hops_in_a_repeat": 17, "repeat_A": {"[2-1-10]": 6.74, "[01-10]": 7.01}, "highest_hop": 5, "migration_barrier_eV": {"r²SCAN+rVV10": 2.15, "rev-vdW-DF2": 2.05, "RPBE+D4": 1.78}}}, {"defect": "Ti as an interstitial, or on a site beside an interstitial Ru atom", "not_calculated": "The learned potential put this defect's forms, and any routes that it found, over 1 eV above another's."}], "result": {"in the perfect crystal": {"carried_in_r²SCAN+rVV10_by": "Ti in place of Ru, with one Ru vacancy", "activation_energy_eV": {"r²SCAN+rVV10": 5.29, "rev-vdW-DF2": 5.04, "RPBE+D4": 5.43}}, "along [2-1-10]": {"carried_in_r²SCAN+rVV10_by": "Ti in place of Ru, with one Ru vacancy", "activation_energy_eV": {"r²SCAN+rVV10": 3.25, "rev-vdW-DF2": 3.11, "RPBE+D4": 3.21}}, "along [01-10]": {"carried_in_r²SCAN+rVV10_by": "Ti in place of Ru, with one Ru vacancy", "activation_energy_eV": {"r²SCAN+rVV10": 3.25, "rev-vdW-DF2": 3.11, "RPBE+D4": 3.21}}, "segregation_energy_eV_negative_if_bound": {"r²SCAN+rVV10": -0.93, "rev-vdW-DF2": -0.93, "RPBE+D4": -0.64}, "easiest_top_over_the_lowest_state_in_the_perfect_crystal_eV": {"r²SCAN+rVV10": 2.32, "rev-vdW-DF2": 2.18, "RPBE+D4": 2.57}, "easiest_direction_less_the_perfect_crystal_eV": {"r²SCAN+rVV10": -2.03, "rev-vdW-DF2": -1.93, "RPBE+D4": -2.22}, "agreement": "The methods agree on the sign. In r²SCAN+rVV10, rev-vdW-DF2 and RPBE+D4 the activation energy is lower along the interface. They span 0.29 eV, or 13% of the largest.", "with_the_segregation_energy_counted": {"about": "That difference plus the segregation energy is the change in the activation energy of the flux of Ti, while it's dilute and in equilibrium with the perfect crystal. A strongly bound one soon fills its sites, and then gains less.", "easiest_direction_less_the_perfect_crystal_eV": {"r²SCAN+rVV10": -2.96, "rev-vdW-DF2": -2.87, "RPBE+D4": -2.86}, "agreement": "The methods agree on the sign. In r²SCAN+rVV10, rev-vdW-DF2 and RPBE+D4 that flux has a lower activation energy along the interface. They span 0.10 eV, or 3% of the largest."}, "log10_rates": {"about": "The common logarithm of (kT/h) exp(−E/kT), per second, with that activation energy as E. The prefactor is assumed, and entropies and correlation are left out, so it may be off by a few powers of ten.", "at_100_C": {"easiest direction": {"r²SCAN+rVV10": -31.0, "rev-vdW-DF2": -29.1, "RPBE+D4": -30.5, "spread": 1.9}, "perfect crystal": {"r²SCAN+rVV10": -58.6, "rev-vdW-DF2": -55.2, "RPBE+D4": -60.4, "spread": 5.2}}, "at_400_C": {"easiest direction": {"r²SCAN+rVV10": -11.2, "rev-vdW-DF2": -10.1, "RPBE+D4": -10.9, "spread": 1.1}, "perfect crystal": {"r²SCAN+rVV10": -26.5, "rev-vdW-DF2": -24.6, "RPBE+D4": -27.5, "spread": 2.9}}}}, "structures": {"of": "Ti in place of Ru, with one Ru vacancy, at the interface, relaxed in r²SCAN+rVV10", "cell_A": [[9.4387, 2.3355, 0.0], [-6.7419, 7.0064, 0.0], [-5.3935, 1.557, 21.6788]], "interface_at_z_A": 10.84, "symbols": "C C C C C C C C C C C C C C C C C C C C C C C C C C C C C C C C Ru Ru Ru Ru Ru Ru Ru Ru Ru Ru Ru Ru Ru C C C C C C C C C C C C C C C C C C C C C C C C C C C C C C C C Ru Ru Ru Ru Ru Ru Ru Ru Ru Ru Ru Ru Ru Ru Ru Ru Ru Ru Ru Ru Ru Ru Ru Ru Ru Ru Ru Ru Ru Ru Ru Ru Ru Ru Ru Ru Ru Ru Ru Ru Ru Ru Ru Ru Ru Ru Ru Ru Ru Ru Ru Ru Ru Ru Ru Ru Ru Ru Ru Ru Ru Ru Ru Ru Ru Ru Ru Ru Ru Ru Ru Ru Ru Ru Ru Ru Ti", "lowest_form_A": [[-4.4, 7.6, 15.32], [-3.39, 8.57, 15.37], [-2.72, 5.85, 15.49], [-1.71, 6.82, 15.56], [-2.05, 8.18, 15.49], [-1.03, 9.15, 15.47], [-1.03, 4.09, 15.49], [-0.02, 5.06, 15.56], [-0.36, 6.43, 15.62], [0.66, 7.4, 15.56], [0.32, 8.76, 15.49], [-8.11, 7.4, 15.37], [0.65, 2.34, 15.32], [1.66, 3.31, 15.37], [1.33, 4.67, 15.49], [2.34, 5.65, 15.47], [2.0, 7.01, 15.49], [-6.42, 5.65, 15.37], [-6.76, 7.01, 15.32], [-5.75, 7.98, 15.28], [3.01, 2.92, 15.36], [4.02, 3.9, 15.39], [3.69, 5.26, 15.4], [-4.74, 3.9, 15.39], [-5.08, 5.26, 15.36], [-4.07, 6.24, 15.37], [5.37, 3.51, 15.4], [-3.05, 2.14, 15.39], [-3.39, 3.51, 15.4], [-2.38, 4.48, 15.47], [-1.71, 1.75, 15.36], [-0.7, 2.73, 15.37], [3.69, 4.09, 18.67], [-7.1, 4.09, 18.67], [-8.45, 6.44, 18.67], [-3.05, 1.76, 18.67], [-4.41, 4.09, 18.67], [-5.76, 6.43, 18.68], [-7.1, 8.77, 18.68], [-1.71, 4.09, 18.67], [-3.06, 6.42, 18.67], [-4.4, 8.76, 18.68], [1.0, 4.09, 18.67], [-0.36, 6.43, 18.65], [-1.71, 8.77, 18.67], [-4.38, 7.58, 11.83], [-3.04, 7.19, 12.1], [-2.71, 5.84, 12.18], [-1.36, 5.44, 12.36], [-2.04, 8.16, 12.14], [-0.7, 7.79, 12.32], [-1.02, 4.09, 12.23], [0.33, 3.71, 12.15], [-0.36, 6.43, 12.41], [0.98, 6.05, 12.23], [0.31, 8.76, 12.13], [-7.78, 6.05, 12.08], [0.66, 2.35, 11.87], [-4.74, 8.95, 11.81], [1.32, 4.69, 12.12], [2.66, 4.3, 11.84], [1.98, 7.03, 12.01], [-6.1, 4.3, 11.86], [-6.76, 7.02, 11.99], [-5.42, 6.62, 11.86], [3.02, 2.92, 11.81], [-2.38, 9.52, 11.89], [3.68, 5.26, 11.81], [-4.4, 2.54, 11.78], [-5.08, 5.26, 11.85], [-3.7, 4.87, 11.92], [5.38, 3.49, 11.84], [-9.46, 7.77, 11.91], [-3.37, 3.51, 11.86], [-2.01, 3.12, 11.9], [-1.69, 1.75, 11.84], [-7.08, 8.36, 11.93], [2.35, 4.88, 20.71], [1.0, 7.21, 20.71], [-9.79, 7.21, 20.72], [-4.4, 2.54, 20.72], [-5.75, 4.88, 20.72], [-7.09, 7.21, 20.71], [-1.7, 2.54, 20.72], [-3.05, 4.88, 20.72], [-4.4, 7.21, 20.71], [-5.74, 9.55, 20.72], [-0.35, 4.88, 20.71], [-1.7, 7.21, 20.71], [-3.04, 9.55, 20.72], [-0.35, 0.21, 1.19], [-1.69, 2.55, 1.17], [-3.04, 4.88, 1.17], [-4.39, 7.22, 1.17], [1.0, 2.55, 1.17], [-0.35, 4.88, 1.19], [-1.69, 7.22, 1.17], [3.7, 2.55, 1.18], [2.35, 4.88, 1.17], [1.0, 7.22, 1.17], [6.4, 2.55, 1.17], [5.05, 4.88, 1.17], [3.7, 7.22, 1.17], [7.75, 3.33, 3.31], [-3.03, 3.33, 3.32], [-4.38, 5.66, 3.32], [1.01, 1.0, 3.31], [-0.34, 3.33, 3.32], [-1.68, 5.67, 3.31], [-3.03, 8.0, 3.31], [2.36, 3.33, 3.32], [1.01, 5.66, 3.31], [-0.34, 8.0, 3.33], [5.06, 3.33, 3.31], [3.71, 5.66, 3.31], [2.36, 8.0, 3.3], [-7.08, 7.23, 5.45], [-1.68, 2.55, 5.45], [-3.02, 4.89, 5.45], [-4.38, 7.23, 5.43], [1.02, 2.55, 5.44], [-0.33, 4.9, 5.48], [-1.67, 7.22, 5.45], [3.71, 2.56, 5.45], [2.36, 4.89, 5.45], [1.02, 7.23, 5.44], [6.42, 2.56, 5.45], [5.07, 4.9, 5.45], [3.71, 7.23, 5.44], [-1.63, 0.98, 7.59], [-3.0, 3.36, 7.57], [-4.38, 5.69, 7.56], [-5.76, 7.98, 7.55], [-0.34, 3.36, 7.58], [-1.64, 5.67, 7.61], [-3.01, 8.01, 7.55], [2.36, 3.32, 7.56], [1.0, 5.66, 7.61], [-0.31, 8.0, 7.6], [5.08, 3.34, 7.56], [3.71, 5.67, 7.55], [2.39, 8.04, 7.56], [-1.67, 2.6, 9.66], [-3.04, 4.91, 9.63], [-4.37, 7.26, 9.58], [0.97, 2.53, 9.61], [-1.69, 7.27, 9.61], [3.75, 2.56, 9.63], [2.39, 4.81, 9.61], [1.1, 7.29, 9.63], [-0.3, 9.59, 9.63], [5.08, 4.92, 9.57], [-5.71, 4.88, 9.63], [-0.23, 5.07, 10.18]], "top_of_the_easiest_route_A": [[-4.4, 7.6, 15.32], [-3.39, 8.57, 15.37], [-2.72, 5.85, 15.49], [-1.71, 6.82, 15.56], [-2.05, 8.18, 15.49], [-1.03, 9.15, 15.47], [-1.03, 4.09, 15.49], [-0.02, 5.06, 15.56], [-0.36, 6.43, 15.62], [0.66, 7.4, 15.56], [0.32, 8.76, 15.49], [-8.11, 7.4, 15.37], [0.65, 2.34, 15.32], [1.66, 3.31, 15.37], [1.33, 4.67, 15.49], [2.34, 5.65, 15.47], [2.0, 7.01, 15.49], [-6.42, 5.65, 15.37], [-6.76, 7.01, 15.32], [-5.75, 7.98, 15.28], [3.01, 2.92, 15.36], [4.02, 3.9, 15.39], [3.69, 5.26, 15.4], [-4.74, 3.9, 15.39], [-5.08, 5.26, 15.36], [-4.07, 6.24, 15.37], [5.37, 3.51, 15.4], [-3.05, 2.14, 15.39], [-3.39, 3.51, 15.4], [-2.38, 4.48, 15.47], [-1.71, 1.75, 15.36], [-0.7, 2.73, 15.37], [3.69, 4.09, 18.67], [-7.1, 4.09, 18.67], [-8.45, 6.44, 18.67], [-3.05, 1.76, 18.67], [-4.41, 4.09, 18.67], [-5.76, 6.43, 18.68], [-7.1, 8.77, 18.68], [-1.71, 4.09, 18.67], [-3.06, 6.42, 18.67], [-4.4, 8.76, 18.68], [1.0, 4.09, 18.67], [-0.36, 6.43, 18.65], [-1.71, 8.77, 18.67], [-4.39, 7.57, 11.77], [-3.04, 7.18, 12.04], [-2.71, 5.83, 12.23], [-1.36, 5.45, 12.39], [-2.03, 8.14, 12.07], [-0.69, 7.78, 12.28], [-1.01, 4.1, 12.24], [0.33, 3.71, 12.16], [-0.35, 6.43, 12.45], [1.0, 6.04, 12.41], [0.31, 8.75, 12.1], [-7.78, 6.02, 12.04], [0.66, 2.36, 11.85], [-4.74, 8.95, 11.78], [1.33, 4.68, 12.24], [2.66, 4.3, 11.97], [2.0, 7.01, 12.23], [-6.1, 4.28, 12.02], [-6.79, 6.99, 11.7], [-5.42, 6.6, 11.71], [3.02, 2.92, 11.84], [-2.38, 9.51, 11.87], [3.68, 5.26, 11.97], [-4.4, 2.54, 11.85], [-5.08, 5.24, 11.87], [-3.72, 4.86, 12.1], [5.38, 3.49, 11.86], [-9.46, 7.77, 11.9], [-3.38, 3.51, 12.01], [-2.02, 3.13, 11.98], [-1.7, 1.76, 11.84], [-7.1, 8.38, 11.78], [2.35, 4.87, 20.71], [0.99, 7.21, 20.71], [-9.79, 7.21, 20.72], [-4.4, 2.54, 20.72], [-5.75, 4.87, 20.72], [-7.1, 7.21, 20.72], [-1.7, 2.54, 20.72], [-3.05, 4.87, 20.72], [-4.4, 7.21, 20.71], [-5.74, 9.55, 20.72], [-0.36, 4.88, 20.71], [-1.7, 7.21, 20.72], [-3.05, 9.55, 20.71], [-0.35, 0.21, 1.18], [-1.7, 2.55, 1.17], [-3.04, 4.88, 1.18], [-4.39, 7.22, 1.17], [1.0, 2.55, 1.17], [-0.35, 4.88, 1.17], [-1.7, 7.22, 1.17], [3.7, 2.55, 1.17], [2.35, 4.88, 1.17], [1.0, 7.22, 1.18], [6.4, 2.55, 1.16], [5.04, 4.88, 1.16], [3.7, 7.22, 1.16], [7.74, 3.33, 3.32], [-3.04, 3.33, 3.31], [-4.38, 5.67, 3.31], [1.01, 1.0, 3.3], [-0.35, 3.33, 3.33], [-1.69, 5.66, 3.32], [-3.04, 8.0, 3.31], [2.35, 3.33, 3.3], [1.0, 5.66, 3.3], [-0.34, 8.01, 3.32], [5.05, 3.33, 3.3], [3.7, 5.66, 3.31], [2.35, 8.0, 3.3], [-7.08, 7.22, 5.45], [-1.68, 2.55, 5.44], [-3.02, 4.89, 5.47], [-4.38, 7.23, 5.44], [1.0, 2.55, 5.45], [-0.34, 4.89, 5.45], [-1.68, 7.23, 5.44], [3.7, 2.56, 5.45], [2.36, 4.9, 5.44], [1.01, 7.22, 5.45], [6.41, 2.56, 5.45], [5.04, 4.9, 5.44], [3.73, 7.21, 5.39], [-1.66, 0.96, 7.61], [-3.04, 3.35, 7.57], [-4.36, 5.67, 7.56], [-5.77, 7.99, 7.55], [-0.35, 3.34, 7.6], [-1.68, 5.68, 7.59], [-3.01, 8.01, 7.56], [2.34, 3.33, 7.55], [1.0, 5.71, 7.58], [-0.29, 8.02, 7.63], [5.04, 3.35, 7.55], [3.69, 5.69, 7.58], [2.37, 8.01, 7.5], [-1.7, 2.59, 9.65], [-4.38, 7.27, 9.59], [0.98, 2.55, 9.61], [-0.32, 4.93, 9.62], [-1.68, 7.28, 9.64], [3.67, 2.59, 9.62], [2.33, 4.87, 9.6], [1.62, 8.5, 9.78], [-0.46, 9.68, 9.67], [5.0, 4.92, 9.59], [-5.64, 4.88, 9.64], [-3.0, 4.86, 9.81]]}, "notes_on_the_results": {"doubts": ["For Ti on a site, at the interface: in RPBE+D4, the program warns that its dispersion energy in the cell without the defect may not compare with other structures'.", "For Ti on a site, at the interface: in RPBE+D4, the program warns that its dispersion energy at its lowest form may not compare with other structures'.", "For Ti in place of Ru, with one Ru vacancy, at the interface: in RPBE+D4, the program warns that its dispersion energy in the cell without the defect may not compare with other structures'.", "For Ti in place of Ru, with one Ru vacancy, at the interface: in RPBE+D4, the program warns that its dispersion energy at its lowest form may not compare with other structures'.", "For Ti in place of Ru, with one Ru vacancy, at the interface: in RPBE+D4, the program warns that its dispersion energy at its highest point along [2-1-10] may not compare with other structures'.", "For Ti in place of Ru, with one Ru vacancy, at the interface: in RPBE+D4, the program warns that its dispersion energy at its highest point along [01-10] may not compare with other structures'."]}, "run_times": ["r²SCAN+rVV10 stresses of the perfect crystal, for its lattice, in the DFT code (2 atoms): 25 s on 16 vCPUs (AMD EPYC).", "search for forms and paths on the learned potential PET-MAD, 16 runs (95 to 155 atoms): 2 to 2,312 s each on 8 vCPUs (AMD EPYC, Intel Xeon).", "search for forms and paths on the learned potential PET-MAD, 2 runs (154 to 156 atoms): 2,116 to 2,469 s each on 16 vCPUs (AMD EPYC, Intel Xeon).", "force constants on the learned potential PET-MAD, from which DFT's optimiser starts, 14 runs (154 to 155 atoms): 44 to 534 s each on 8 vCPUs (AMD EPYC, Intel Xeon).", "r²SCAN+rVV10 relaxations of forms, paths and saddles in the DFT code, 16 runs (154 to 155 atoms): 19 to 278 s each on one H100.", "r²SCAN+rVV10 single point, with a search for lower electronic states, in the DFT code, 14 runs (154 to 155 atoms): 64 to 82 s each on one H100.", "rev-vdW-DF2 stresses of the perfect crystal, for its lattice, in the DFT code (2 atoms): 16 s on 16 vCPUs (AMD EPYC).", "rev-vdW-DF2 single point, with a search for lower electronic states, in the DFT code, 6 runs (154 to 155 atoms): 29 to 50 s each on one H100.", "RPBE+D4 stresses of the perfect crystal, for its lattice, in the DFT code (2 atoms): 14 s on 16 vCPUs (AMD EPYC).", "RPBE+D4 single point, with a search for lower electronic states, in the DFT code, 5 runs (154 to 155 atoms): 24 to 29 s each on one H100.", "r²SCAN+rVV10 single point, with a search for lower electronic states, in the DFT code (155 atoms): 83 s on one H200.", "RPBE+D4 single point, with a search for lower electronic states, in the DFT code (155 atoms): 35 s on one H200.", "r²SCAN+rVV10 relaxations of forms, paths and saddles in the DFT code, 14 runs (95 to 96 atoms): 272 to 1,242 s each on 8 vCPUs (AMD EPYC 9755).", "r²SCAN+rVV10 single point, with a search for lower electronic states, in the DFT code, 7 runs (95 to 96 atoms): 656 to 1,330 s each on 8 vCPUs (AMD EPYC, AMD EPYC 9755).", "rev-vdW-DF2 single point, with a search for lower electronic states, in the DFT code, 5 runs (95 to 96 atoms): 323 to 731 s each on 8 vCPUs (AMD EPYC, AMD EPYC 9755).", "RPBE+D4 single point, with a search for lower electronic states, in the DFT code, 5 runs (95 to 96 atoms): 285 to 674 s each on 8 vCPUs (AMD EPYC, AMD EPYC 9755)."]}